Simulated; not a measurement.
{"material": "Pnna BiNbO₄(010) on P6₃/mmc Na₃P(0001)", "family": "junctions of semiconductors and insulators", "design": {"substrate": "Na3P", "film": "BiNbO4", "fit": 1}, "method": "One abrupt interface between two stoichiometric slabs in vacuum, at 0 K, with the film strained to the substrate. Indices are on the axes of each space group's standard setting. Each crystal was relaxed beforehand in r²SCAN+rVV10 in VASP. The learned potential PET-MAD ranked its faces and endings, and with D3 chose the arrangement, and but for magnetic metals and some other magnets set the film's thinning and inner displacements and each slab's far face, which DFT holds as they are. r²SCAN+rVV10 in our DFT code (PAW, 480 eV, dipole correction) relaxed up to 6 Å on each side of the interface, and the same atoms of each slab alone, for up to three pairs of endings. The values are those of the pair with the highest work of separation less the cost of its two cuts, which is the potential's less what the bare slabs gain in DFT. Band edges are those of the unstrained bulk crystals in HSE06, plus any spin–orbit shift, lined up by the atoms' potentials in each slab's middle, and followed to the interface along any field there. The spin–orbit shifts of BiNbO₄ are HSE06's own, on that build. They're how far the whole zone's edges move, against the mean potential, when the coupling is turned on.", "check_against_measurements": {"summary": "The valence offsets were compared with published measurements on 103 pairs, whatever face was measured, and the conduction offsets on 40, many of them derived from measured gaps. They were 0.91 and 0.93 eV off (root mean square). Half of the valence offsets were within 0.38 eV, but 19 missed by over 1 eV, and the worst by 3.9 eV. Sorted afterwards, those with a face that is said to be made neutral by a partly filled plane, or with a warning of a field, did no better than predicting no change, and those with a gap of over 6 eV were about 1.2 eV off. The work and the dipole are unchecked. About a fifth of the library was added after this comparison: most of its magnets, ordered alloys and semimetals, every crystal of over 24 atoms, and those with Pr, Nd or a noble gas.", "properties": {"valence offset": {"bar": "missed, with a mean error in a change of 0.92 eV, against a bar of 0.35 and 1.76 for predicting no change", "least_change_taken_as_resolved": "0.95 eV"}, "conduction offset": {"bar": "missed, with a mean error in a change of 0.70 eV, against a bar of 0.35 and 1.42 for predicting no change", "least_change_taken_as_resolved": "0.95 eV"}}}, "warnings": ["Nothing tests how far the two crystals would react in time, or whether this interface could be grown. Other faces, endings or oxygen contents can give very different values."], "caution": "Some of these results are doubtful; see the notes after them.", "substrate": {"formula": "Na3P", "space_group": "P6_3/mmc", "lattice_lengths_A": [4.899, 4.899, 8.735], "face": "(0001)", "cells_in_the_ending": 1, "outer_planes_before_relaxing": "Na, NaP at 1.5 Å, Na at 2.9 Å", "on_the_relaxed_bare_face": "each element's outermost atom lies at a depth of 0.0 Å for Na and 1.4 Å for P", "hse06_gap_eV": 1.16, "r2scan_rvv10_gap_without_spin_orbit_coupling_eV": 1.0, "spin_orbit_coupling_included": false, "bare_ionisation_energy_eV": 3.04, "bare_electron_affinity_eV": 1.88}, "film": {"formula": "BiNbO4", "space_group": "Pnna", "lattice_lengths_A": [5.681, 11.672, 4.98], "face": "(010)", "cells_in_the_ending": 1, "outer_planes_before_relaxing": "Bi, O₂ at 1.2 Å, O₂ at 2.2 Å, Nb₂ at 2.9 Å (the cut goes through a plane of Bi₂, and leaves it partly filled, with Bi)", "on_the_relaxed_bare_face": "each element's outermost atom lies at a depth of 0.0 Å for Bi, 0.5 Å for O and 2.2 Å for Nb", "note": "The lattice lengths are the unstrained crystal's, and the bare levels the strained film's.", "hse06_gap_eV": 4.03, "r2scan_rvv10_gap_without_spin_orbit_coupling_eV": 3.42, "spin_orbit_coupling_included": true, "bare_ionisation_energy_eV": 5.92, "bare_electron_affinity_eV": 1.9}, "fit": "3 cells of BiNbO₄(010) on 4 of Na₃P(0001), with [001] along [11-20], in 83.1 Å² and 240 atoms; the film is strained by −0.4% and −1.6% in the plane and +0.5% along its normal", "values": {"valence_offset_eV": -2.07, "conduction_offset_eV": 0.8, "work_of_separation_J_per_m2": 1.36, "shortest_distance_across_A": 2.18, "interface_dipole_eV": 0.81, "alignment": "straddling (type I), with the lower conduction edge in Na₃P and the higher valence edge in Na₃P"}, "standard_errors": {}, "definitions": {"valence_offset_eV": "The film's valence edge less the substrate's.", "conduction_offset_eV": "The film's conduction edge less the substrate's.", "work_of_separation_J_per_m2": "The energy to part the interface into two relaxed slabs, with the film still strained.", "shortest_distance_across_A": "The shortest distance between an atom of the substrate and one of the film.", "interface_dipole_eV": "How far joining raises the film's levels against the substrate's, from where a common vacuum level puts them."}, "search": ["the learned potential PET-MAD, with D3's dispersion, relaxed 32 placings, and has a work of separation of 1.49 J/m² for this one", "Na₃P ends, before relaxing and in one cell of its face, in Na, NaP at 1.5 Å, Na at 2.9 Å", "BiNbO₄ ends, before relaxing and in one cell of its face, in Bi, O₂ at 1.2 Å, O₂ at 2.2 Å, Nb₂ at 2.9 Å (the cut goes through a plane of Bi₂, and leaves it partly filled, with Bi)"], "other_endings": [], "bonding": "shortest distance across 2.18 Å (O–Na, the film's atom first); contacts within 1.17 times their covalent radii and 0.7 Å of both atoms' shortest: O–Na 19.2 per nm² at 2.18–2.69 Å, Bi–P 3.6 per nm² at 2.51–2.74 Å, Bi–Na 2.4 per nm² at 3.07–3.18 Å", "structure": {"cell_A": [[4.899, 0.0, 0.0], [0.0, 16.971, 0.0], [0.0, 0.0, 61.44]], "symbols": "Na Na P Na Na Na P Na Na Na P Na Na Na P Na Na Na P Na Na Na P Na Na Na P Na Na Na P Na Na Na P Na Na Na P Na Na Na P Na Na Na P Na Na Na P Na Na Na P Na Na Na P Na Na Na P Na Na Na P Na Na Na P Na Na Na P Na Na Na P Na Na Na P Na Na Na P Na Na Na P Na Na Na P Na Bi O O O O Nb Nb O O O O Bi Bi O O O O Nb Nb O O O O Bi Bi O O O O Nb Nb O O O O Bi Bi O O O O Nb Nb O O O O Bi Bi O O O O Nb Nb O O O O Bi Bi O O O O Nb Nb O O O O Bi Bi O O O O Nb Nb O O O O Bi Bi O O O O Nb Nb O O O O Bi Bi O O O O Nb Nb O O O O Bi Bi O O O O Nb Nb O O O O Bi Bi O O O O Nb Nb O O O O Bi Bi O O O O Nb Nb O O O O Bi", "substrate_atoms": 96, "positions_from_the_learned_potential_A": [[2.45, 1.42, 6.61], [0.0, 0.0, 8.09], [4.9, 2.83, 8.02], [2.44, 1.41, 9.54], [4.89, 2.83, 10.93], [0.0, 0.0, 12.4], [2.45, 1.41, 12.4], [0.0, 2.83, 13.87], [2.45, 1.41, 15.3], [0.0, 0.0, 16.77], [0.0, 2.83, 16.77], [2.45, 1.41, 18.24], [0.0, 2.83, 19.66], [0.0, 0.0, 21.13], [2.45, 1.41, 21.13], [0.0, 2.83, 22.61], [2.45, 1.41, 24.03], [0.0, 0.0, 25.5], [0.0, 2.83, 25.5], [2.49, 1.41, 26.87], [0.1, 3.08, 28.56], [4.66, 16.84, 29.43], [2.17, 1.28, 29.62], [0.67, 4.04, 32.0], [0.0, 5.66, 6.61], [2.45, 4.24, 8.09], [2.45, 7.07, 8.02], [4.89, 5.65, 9.54], [2.44, 7.07, 10.93], [2.45, 4.24, 12.4], [4.9, 5.66, 12.4], [2.45, 7.07, 13.87], [4.9, 5.66, 15.3], [2.45, 4.24, 16.77], [2.45, 7.07, 16.77], [4.9, 5.66, 18.24], [2.45, 7.07, 19.66], [2.45, 4.24, 21.13], [4.9, 5.66, 21.13], [2.45, 7.07, 22.61], [4.9, 5.66, 24.03], [2.45, 4.24, 25.5], [2.45, 7.07, 25.5], [0.12, 5.66, 26.89], [2.63, 6.91, 28.42], [2.92, 5.11, 30.73], [0.37, 5.67, 29.64], [0.99, 6.66, 32.31], [2.45, 9.9, 6.61], [0.0, 8.49, 8.09], [4.9, 11.31, 8.02], [2.44, 9.9, 9.54], [4.89, 11.31, 10.93], [0.0, 8.49, 12.4], [2.45, 9.9, 12.4], [0.0, 11.31, 13.87], [2.45, 9.9, 15.3], [0.0, 8.49, 16.77], [0.0, 11.31, 16.77], [2.45, 9.9, 18.24], [0.0, 11.31, 19.66], [0.0, 8.49, 21.13], [2.45, 9.9, 21.13], [0.0, 11.31, 22.61], [2.45, 9.9, 24.03], [0.0, 8.49, 25.5], [0.0, 11.31, 25.5], [2.45, 9.94, 26.88], [4.79, 11.42, 28.62], [0.19, 8.4, 29.38], [2.48, 9.93, 29.61], [1.07, 11.63, 32.87], [0.0, 14.15, 6.61], [2.45, 12.73, 8.09], [2.45, 15.56, 8.02], [4.89, 14.14, 9.54], [2.44, 15.56, 10.93], [2.45, 12.73, 12.4], [4.9, 14.14, 12.4], [2.45, 15.56, 13.87], [4.9, 14.14, 15.3], [2.45, 12.73, 16.77], [2.45, 15.56, 16.77], [4.9, 14.14, 18.24], [2.45, 15.56, 19.66], [2.45, 12.73, 21.13], [4.9, 14.14, 21.13], [2.45, 15.56, 22.61], [4.9, 14.14, 24.03], [2.45, 12.73, 25.5], [2.45, 15.56, 25.5], [4.75, 14.12, 26.92], [2.21, 15.29, 28.68], [2.19, 12.68, 30.5], [4.59, 14.09, 29.77], [1.15, 0.24, 32.86], [1.14, 12.02, 54.83], [2.8, 12.94, 54.09], [1.94, 10.22, 54.24], [0.03, 8.61, 53.04], [0.16, 11.6, 53.03], [1.27, 9.8, 52.47], [3.62, 12.75, 52.34], [2.5, 8.6, 51.66], [2.58, 11.37, 51.7], [4.54, 13.07, 50.59], [0.45, 10.26, 50.69], [1.2, 12.14, 49.48], [3.85, 9.31, 49.48], [0.47, 8.35, 48.31], [4.57, 11.19, 48.32], [2.48, 12.74, 47.23], [2.57, 9.91, 47.23], [3.75, 11.58, 46.54], [1.3, 8.76, 46.54], [0.11, 12.76, 45.86], [0.05, 9.93, 45.86], [2.12, 8.35, 44.78], [2.93, 11.17, 44.78], [1.4, 12.12, 43.61], [3.65, 9.28, 43.61], [2.92, 13.07, 42.44], [2.13, 10.24, 42.44], [0.02, 8.69, 41.36], [0.13, 11.51, 41.36], [1.3, 9.83, 40.68], [3.75, 12.66, 40.68], [2.55, 8.66, 39.99], [2.5, 11.49, 39.99], [4.57, 13.08, 38.91], [0.48, 10.25, 38.91], [1.2, 12.14, 37.75], [3.85, 9.31, 37.74], [0.55, 8.45, 36.62], [4.46, 11.33, 36.63], [2.16, 12.42, 35.29], [2.73, 9.72, 35.37], [3.7, 11.37, 34.82], [1.29, 8.56, 34.79], [4.66, 12.96, 34.2], [0.25, 10.07, 34.29], [1.99, 8.48, 32.95], [3.22, 11.16, 32.84], [3.56, 9.32, 31.89], [1.14, 0.71, 54.83], [2.8, 1.62, 54.09], [1.94, 15.87, 54.24], [0.03, 14.26, 53.04], [0.16, 0.29, 53.03], [1.27, 15.46, 52.47], [3.62, 1.44, 52.34], [2.5, 14.25, 51.66], [2.58, 0.06, 51.7], [4.54, 1.75, 50.59], [0.45, 15.91, 50.69], [1.2, 0.82, 49.48], [3.85, 14.96, 49.48], [0.47, 14.01, 48.31], [4.57, 16.84, 48.32], [2.48, 1.43, 47.23], [2.57, 15.57, 47.23], [3.75, 0.27, 46.54], [1.3, 14.41, 46.54], [0.11, 1.44, 45.86], [0.05, 15.59, 45.86], [2.12, 14.0, 44.78], [2.93, 16.83, 44.78], [1.4, 0.8, 43.61], [3.65, 14.94, 43.61], [2.92, 1.75, 42.44], [2.13, 15.89, 42.44], [0.02, 14.34, 41.36], [0.13, 0.2, 41.36], [1.3, 15.49, 40.68], [3.75, 1.35, 40.68], [2.55, 14.31, 39.99], [2.5, 0.17, 39.99], [4.57, 1.76, 38.91], [0.48, 15.91, 38.91], [1.2, 0.82, 37.75], [3.85, 14.96, 37.74], [0.6, 14.13, 36.63], [4.43, 16.93, 36.65], [2.17, 1.03, 35.26], [2.86, 15.23, 35.23], [3.74, 0.12, 34.86], [1.35, 14.2, 34.79], [4.68, 1.57, 34.25], [0.33, 15.72, 34.26], [1.91, 13.89, 32.84], [3.35, 16.79, 32.72], [3.94, 14.55, 32.41], [1.14, 6.37, 54.83], [2.8, 7.28, 54.09], [1.94, 4.56, 54.24], [0.03, 2.95, 53.04], [0.16, 5.94, 53.03], [1.27, 4.14, 52.47], [3.62, 7.09, 52.34], [2.5, 2.94, 51.66], [2.58, 5.72, 51.7], [4.54, 7.41, 50.59], [0.45, 4.6, 50.69], [1.2, 6.48, 49.48], [3.85, 3.65, 49.48], [0.47, 2.7, 48.31], [4.57, 5.53, 48.32], [2.48, 7.08, 47.23], [2.57, 4.25, 47.23], [3.75, 5.93, 46.54], [1.3, 3.1, 46.54], [0.11, 7.1, 45.86], [0.05, 4.27, 45.86], [2.12, 2.69, 44.78], [2.93, 5.51, 44.78], [1.4, 6.46, 43.61], [3.65, 3.63, 43.61], [2.92, 7.41, 42.44], [2.13, 4.58, 42.44], [0.02, 3.03, 41.36], [0.13, 5.86, 41.36], [1.3, 4.18, 40.68], [3.75, 7.01, 40.68], [2.55, 3.0, 39.99], [2.5, 5.83, 39.99], [4.57, 7.42, 38.91], [0.48, 4.59, 38.91], [1.2, 6.48, 37.75], [3.85, 3.65, 37.74], [0.58, 2.71, 36.61], [4.52, 5.53, 36.6], [2.33, 6.9, 35.4], [2.77, 3.97, 35.39], [3.64, 5.76, 34.63], [1.32, 2.97, 34.79], [4.83, 7.19, 34.18], [0.27, 4.34, 34.15], [1.92, 2.48, 32.93], [2.93, 5.46, 32.96], [3.48, 1.81, 31.71]], "relaxed_positions_A": [[2.45, 1.42, 6.61], [0.0, 0.0, 8.09], [4.9, 2.83, 8.02], [2.44, 1.41, 9.54], [4.89, 2.83, 10.93], [0.0, 0.0, 12.4], [2.45, 1.41, 12.4], [0.0, 2.83, 13.87], [2.45, 1.41, 15.3], [0.0, 0.0, 16.77], [0.0, 2.83, 16.77], [2.45, 1.41, 18.24], [0.0, 2.83, 19.66], [0.0, 0.0, 21.13], [2.45, 1.41, 21.13], [0.0, 2.83, 22.61], [2.45, 1.41, 24.03], [0.0, 0.0, 25.5], [0.0, 2.83, 25.5], [2.49, 1.41, 26.93], [0.16, 3.09, 28.55], [4.57, 16.75, 29.51], [2.06, 1.16, 29.71], [0.64, 4.03, 31.99], [0.0, 5.66, 6.61], [2.45, 4.24, 8.09], [2.45, 7.07, 8.02], [4.89, 5.65, 9.54], [2.44, 7.07, 10.93], [2.45, 4.24, 12.4], [4.9, 5.66, 12.4], [2.45, 7.07, 13.87], [4.9, 5.66, 15.3], [2.45, 4.24, 16.77], [2.45, 7.07, 16.77], [4.9, 5.66, 18.24], [2.45, 7.07, 19.66], [2.45, 4.24, 21.13], [4.9, 5.66, 21.13], [2.45, 7.07, 22.61], [4.9, 5.66, 24.03], [2.45, 4.24, 25.5], [2.45, 7.07, 25.5], [0.12, 5.65, 26.89], [2.67, 6.89, 28.39], [2.95, 5.22, 30.76], [0.42, 5.66, 29.66], [0.98, 6.62, 32.41], [2.45, 9.9, 6.61], [0.0, 8.49, 8.09], [4.9, 11.31, 8.02], [2.44, 9.9, 9.54], [4.89, 11.31, 10.93], [0.0, 8.49, 12.4], [2.45, 9.9, 12.4], [0.0, 11.31, 13.87], [2.45, 9.9, 15.3], [0.0, 8.49, 16.77], [0.0, 11.31, 16.77], [2.45, 9.9, 18.24], [0.0, 11.31, 19.66], [0.0, 8.49, 21.13], [2.45, 9.9, 21.13], [0.0, 11.31, 22.61], [2.45, 9.9, 24.03], [0.0, 8.49, 25.5], [0.0, 11.31, 25.5], [2.46, 9.91, 26.89], [4.81, 11.39, 28.6], [0.24, 8.38, 29.48], [2.52, 9.89, 29.65], [1.03, 11.66, 32.89], [0.0, 14.15, 6.61], [2.45, 12.73, 8.09], [2.45, 15.56, 8.02], [4.89, 14.14, 9.54], [2.44, 15.56, 10.93], [2.45, 12.73, 12.4], [4.9, 14.14, 12.4], [2.45, 15.56, 13.87], [4.9, 14.14, 15.3], [2.45, 12.73, 16.77], [2.45, 15.56, 16.77], [4.9, 14.14, 18.24], [2.45, 15.56, 19.66], [2.45, 12.73, 21.13], [4.9, 14.14, 21.13], [2.45, 15.56, 22.61], [4.9, 14.14, 24.03], [2.45, 12.73, 25.5], [2.45, 15.56, 25.5], [4.74, 14.08, 26.91], [2.18, 15.19, 28.65], [2.23, 12.59, 30.58], [4.57, 14.0, 29.81], [1.11, 0.27, 32.85], [1.13, 12.09, 54.86], [2.79, 13.0, 54.12], [1.93, 10.28, 54.27], [0.01, 8.67, 53.07], [0.15, 11.66, 53.06], [1.25, 9.86, 52.49], [3.6, 12.81, 52.37], [2.48, 8.66, 51.69], [2.57, 11.44, 51.73], [4.52, 13.13, 50.62], [0.44, 10.32, 50.71], [1.18, 12.2, 49.51], [3.84, 9.37, 49.5], [0.46, 8.42, 48.34], [4.56, 11.25, 48.34], [2.47, 12.8, 47.26], [2.56, 9.97, 47.26], [3.73, 11.65, 46.57], [1.29, 8.82, 46.57], [0.09, 12.82, 45.89], [0.03, 9.99, 45.89], [2.11, 8.41, 44.8], [2.91, 11.24, 44.8], [1.39, 12.18, 43.64], [3.63, 9.35, 43.63], [2.91, 13.13, 42.47], [2.11, 10.3, 42.47], [0.01, 8.75, 41.39], [0.11, 11.58, 41.39], [1.28, 9.9, 40.7], [3.74, 12.73, 40.7], [2.53, 8.72, 40.02], [2.49, 11.55, 40.02], [4.56, 13.14, 38.94], [0.46, 10.31, 38.94], [1.18, 12.2, 37.77], [3.84, 9.37, 37.77], [0.54, 8.5, 36.67], [4.43, 11.38, 36.67], [2.13, 12.44, 35.34], [2.74, 9.73, 35.41], [3.67, 11.42, 34.84], [1.27, 8.61, 34.81], [4.64, 12.99, 34.23], [0.24, 10.13, 34.33], [1.95, 8.49, 32.98], [3.2, 11.18, 32.89], [3.56, 9.3, 31.95], [1.13, 0.77, 54.86], [2.79, 1.69, 54.12], [1.93, 15.94, 54.27], [0.01, 14.33, 53.07], [0.15, 0.35, 53.06], [1.25, 15.52, 52.49], [3.6, 1.5, 52.37], [2.48, 14.32, 51.69], [2.57, 0.12, 51.73], [4.52, 1.82, 50.62], [0.44, 15.98, 50.71], [1.18, 0.89, 49.51], [3.84, 15.03, 49.5], [0.46, 14.07, 48.34], [4.56, 16.91, 48.34], [2.47, 1.49, 47.26], [2.56, 15.63, 47.26], [3.73, 0.33, 46.57], [1.29, 14.48, 46.57], [0.09, 1.51, 45.89], [0.03, 15.65, 45.89], [2.11, 14.07, 44.8], [2.91, 16.89, 44.8], [1.39, 0.87, 43.64], [3.63, 15.01, 43.63], [2.91, 1.82, 42.47], [2.11, 15.96, 42.47], [0.01, 14.41, 41.39], [0.11, 0.26, 41.39], [1.28, 15.56, 40.7], [3.74, 1.41, 40.7], [2.53, 14.38, 40.02], [2.49, 0.24, 40.02], [4.56, 1.83, 38.94], [0.46, 15.97, 38.94], [1.18, 0.89, 37.77], [3.84, 15.03, 37.77], [0.59, 14.17, 36.66], [4.42, 16.99, 36.69], [2.15, 1.06, 35.34], [2.84, 15.27, 35.28], [3.72, 0.18, 34.88], [1.34, 14.25, 34.81], [4.67, 1.63, 34.3], [0.32, 15.76, 34.31], [1.88, 13.92, 32.89], [3.34, 16.86, 32.78], [3.93, 14.55, 32.42], [1.13, 6.43, 54.86], [2.79, 7.35, 54.12], [1.93, 4.62, 54.27], [0.01, 3.01, 53.07], [0.15, 6.01, 53.06], [1.25, 4.21, 52.49], [3.6, 7.16, 52.37], [2.48, 3.0, 51.69], [2.57, 5.78, 51.73], [4.52, 7.47, 50.62], [0.44, 4.66, 50.71], [1.18, 6.54, 49.51], [3.84, 3.71, 49.5], [0.46, 2.76, 48.34], [4.56, 5.59, 48.34], [2.47, 7.15, 47.26], [2.56, 4.32, 47.26], [3.73, 5.99, 46.57], [1.29, 3.16, 46.57], [0.09, 7.16, 45.89], [0.03, 4.34, 45.89], [2.11, 2.75, 44.8], [2.91, 5.58, 44.8], [1.39, 6.52, 43.64], [3.63, 3.69, 43.63], [2.91, 7.47, 42.47], [2.11, 4.64, 42.47], [0.01, 3.09, 41.39], [0.11, 5.92, 41.39], [1.28, 4.24, 40.7], [3.74, 7.07, 40.7], [2.53, 3.06, 40.02], [2.49, 5.89, 40.02], [4.56, 7.49, 38.94], [0.46, 4.66, 38.94], [1.18, 6.54, 37.77], [3.84, 3.71, 37.77], [0.58, 2.79, 36.65], [4.5, 5.59, 36.64], [2.28, 6.9, 35.42], [2.81, 3.98, 35.41], [3.63, 5.8, 34.67], [1.32, 3.02, 34.82], [4.78, 7.26, 34.23], [0.32, 4.43, 34.19], [1.89, 2.49, 32.97], [2.96, 5.48, 32.99], [3.43, 1.84, 31.72]], "largest_force_eV_per_A": 0.068}, "notes_on_the_results": {"warnings": ["The slab of BiNbO₄ carries a field, by which its levels are put 0.17 eV lower at the interface than in its middle. The values are less sure for that.", "BiNbO₄'s bare levels, and so the dipole, are those of its partly filled plane, and may be far from a real surface's. So may the line-up, where the crystals hardly bond.", "The joined cell has rearranged, moving an atom of Na in Na₃P by 2.6 Å and an atom of Bi in BiNbO₄ by 1.9 Å, and another search could end elsewhere.", "The crystals have begun to react or mix, and the values include that. These atoms have lost at least half of their shortest bonds to their own crystal, and are bonded to the other: 1 Na of Na₃P (from P to O).", "The comparison with measurements had no search of the whole zone, and took every spin–orbit shift from r²SCAN, so it doesn't test how the edges of BiNbO₄ are found here."]}, "run_times": ["structure search with the learned potential PET-MAD and D3 (240 atoms): 878 s on 16 vCPUs (AMD EPYC).", "r²SCAN+rVV10 potentials and edges of a bulk crystal in our DFT code, 2 runs (8 to 24 atoms): 6 to 24 s each on 16 vCPUs (AMD EPYC, Intel Xeon).", "HSE06 band edges of a bulk crystal in our DFT code (8 atoms): 6 s on 16 vCPUs (AMD EPYC).", "HSE06 band edges of a bulk crystal in our DFT code (24 atoms): 8 s on 60 vCPUs (AMD EPYC).", "r²SCAN+rVV10 relaxation of a slab in our DFT code, 3 runs (96 to 240 atoms): 71 to 3,419 s each on 16 vCPUs (AMD EPYC).", "r²SCAN+rVV10 single point of a slab in our DFT code, 3 runs (96 to 240 atoms): 87 to 365 s each on 16 vCPUs (AMD EPYC, Intel Xeon).", "HSE06 band edges of Na₃P, at listed points and over the zone, in our DFT code (8 atoms): 9 s on 16 vCPUs (AMD EPYC).", "HSE06 band edges of BiNbO₄, at listed points and over the zone, in our DFT code (24 atoms): 23 s on 16 vCPUs (Intel Xeon).", "HSE06 band edges of BiNbO₄ over the zone, without and with spin–orbit coupling, each started from r²SCAN, in our DFT code (24 atoms): 399 s on 16 vCPUs (Intel Xeon)."]}